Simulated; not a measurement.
{"material": "R-3m RbDyO₂(10-11) on P4mm BaTiO₃(110)", "family": "junctions of semiconductors and insulators", "design": {"substrate": "BaTiO3", "film": "RbDyO2", "fit": 1}, "method": "One abrupt interface between two stoichiometric slabs in vacuum, at 0 K, with the film strained to the substrate. Indices are on the axes of each space group's standard setting. Each crystal was relaxed beforehand in r²SCAN+rVV10 in VASP. The learned potential PET-MAD ranked its faces and endings, and with D3 chose the arrangement, and but for magnetic metals and some other magnets set the film's thinning and inner displacements and each slab's far face, which DFT holds as they are. r²SCAN+rVV10 in our DFT code (PAW, 480 eV, dipole correction) relaxed up to 6 Å on each side of the interface, and the same atoms of each slab alone, for up to three pairs of endings. The values are those of the pair with the highest work of separation less the cost of its two cuts, which is the potential's less what the bare slabs gain in DFT. Band edges are those of the unstrained bulk crystals in HSE06, plus any spin–orbit shift from r²SCAN in VASP, lined up by the atoms' potentials in each slab's middle, and followed to the interface along any field there.", "check_against_measurements": {"summary": "The valence offsets were compared with published measurements on 103 pairs, whatever face was measured, and the conduction offsets on 40, many of them derived from measured gaps. They were 0.91 and 0.93 eV off (root mean square). Half of the valence offsets were within 0.38 eV, but 19 missed by over 1 eV, and the worst by 3.9 eV. Sorted afterwards, those with a face that is said to be made neutral by a partly filled plane, or with a warning of a field, did no better than predicting no change, and those with a gap of over 6 eV were about 1.2 eV off. The work and the dipole are unchecked. About a fifth of the library was added after this comparison: most of its magnets, ordered alloys and semimetals, every crystal of over 24 atoms, and those with Pr, Nd or a noble gas.", "properties": {"valence offset": {"bar": "missed, with a mean error in a change of 0.92 eV, against a bar of 0.35 and 1.76 for predicting no change", "least_change_taken_as_resolved": "0.95 eV"}, "conduction offset": {"bar": "missed, with a mean error in a change of 0.70 eV, against a bar of 0.35 and 1.42 for predicting no change", "least_change_taken_as_resolved": "0.95 eV"}}}, "known_limit": "Where our DFT code holds a lanthanide's 4f shell in the core, it uses pslibrary's PAW files with an added f projector. That projector was set by agreement with VASP, so a repeat in VASP isn't wholly independent.", "warnings": ["The 4f electrons of Dy are held in the core, as for a trivalent atom, by pslibrary's PAW files with an added f projector that was set by agreement with VASP.", "Nothing tests how far the two crystals would react in time, or whether this interface could be grown. Other faces, endings or oxygen contents can give very different values."], "caution": "Some of these results are doubtful; see the notes after them.", "substrate": {"formula": "BaTiO3", "space_group": "P4mm", "lattice_lengths_A": [3.976, 3.976, 4.038], "face": "(110)", "cells_in_the_ending": 1, "outer_planes_before_relaxing": "O, BaTiO at 1.4 Å, O₂ at 2.8 Å (the cut goes through a plane of O₂, and leaves it partly filled, with O)", "on_the_relaxed_bare_face": "each element's outermost atom lies at a depth of 0.0 Å for O, 1.0 Å for Ba and 1.2 Å for Ti", "hse06_gap_eV": 3.28, "r2scan_rvv10_gap_without_spin_orbit_coupling_eV": 2.21, "spin_orbit_coupling_included": true, "bare_ionisation_energy_eV": 6.91, "bare_electron_affinity_eV": 3.62}, "film": {"formula": "RbDyO2", "space_group": "R-3m", "lattice_lengths_A": [3.466, 3.466, 19.428], "face": "(10-11)", "cells_in_the_ending": 2, "outer_planes_before_relaxing": "Rb, O₂ at 0.7 Å, Dy₂ at 1.5 Å, O₂ at 2.3 Å", "on_the_relaxed_bare_face": "each element's outermost atom lies at a depth of 0.0 Å for Rb, 1.4 Å for O and 2.2 Å for Dy", "note": "The lattice lengths are the unstrained crystal's, and the bare levels the strained film's.", "hse06_gap_eV": 5.04, "r2scan_rvv10_gap_without_spin_orbit_coupling_eV": 4.04, "spin_orbit_coupling_included": true, "bare_ionisation_energy_eV": 3.95, "bare_electron_affinity_eV": -1.08}, "fit": "2 cells of RbDyO₂(10-11) on 2 of BaTiO₃(110), with [01-1-1] along [1-11], in 45.4 Å² and 126 atoms; the film is strained by +3.7% and −3.6% in the plane and +0.2% along its normal", "values": {"valence_offset_eV": -0.34, "conduction_offset_eV": 1.41, "work_of_separation_J_per_m2": 1.14, "shortest_distance_across_A": 1.87, "interface_dipole_eV": -3.29, "alignment": "straddling (type I), with the lower conduction edge in BaTiO₃ and the higher valence edge in BaTiO₃"}, "standard_errors": {}, "definitions": {"valence_offset_eV": "The film's valence edge less the substrate's.", "conduction_offset_eV": "The film's conduction edge less the substrate's.", "work_of_separation_J_per_m2": "The energy to part the interface into two relaxed slabs, with the film still strained.", "shortest_distance_across_A": "The shortest distance between an atom of the substrate and one of the film.", "interface_dipole_eV": "How far joining raises the film's levels against the substrate's, from where a common vacuum level puts them."}, "search": ["the learned potential PET-MAD, with D3's dispersion, relaxed 32 placings, and has a work of separation of 1.14 J/m² for this one", "BaTiO₃ ends, before relaxing and in one cell of its face, in O, BaTiO at 1.4 Å, O₂ at 2.8 Å (the cut goes through a plane of O₂, and leaves it partly filled, with O)", "RbDyO₂(10-11) is made neutral by a partly filled outer plane, and ends, before relaxing and in 2 cells of its face, in Rb, O₂ at 0.7 Å, Dy₂ at 1.5 Å, O₂ at 2.3 Å", "the potential has no spin, and was given Y in place of Dy"], "other_endings": [], "bonding": "shortest distance across 1.87 Å (O–Ti, the film's atom first); contacts within 1.17 times their covalent radii and 0.7 Å of both atoms' shortest: O–Ti 2.2 per nm² at 1.87 Å, Dy–O 4.4 per nm² at 2.31–2.44 Å, Rb–O 6.6 per nm² at 2.53–2.74 Å, O–Ba 2.2 per nm² at 2.76 Å", "structure": {"cell_A": [[4.038, 5.623, 0.0], [-4.038, 5.623, 0.0], [0.0, 0.0, 56.0]], "symbols": "O Ba Ti O O O Ba Ti O O O Ba Ti O O O Ba Ti O O O Ba Ti O O O Ba Ti O O O Ba Ti O O O Ba Ti O O O Ba Ti O O O Ba Ti O O O Ba Ti O O O Ba Ti O O O Ba Ti O O O Ba Ti O O Rb O O Dy Dy O O Rb Rb O O Dy Dy O O Rb Rb O O Dy Dy O O Rb Rb O O Dy Dy O O Rb Rb O O Dy Dy O O Rb Rb O O Dy Dy O O Rb Rb O O Dy Dy O O Rb", "substrate_atoms": 70, "positions_from_the_learned_potential_A": [[-2.06, 7.02, 7.11], [-0.0, 11.24, 8.13], [-1.98, 8.22, 8.38], [-0.07, 8.55, 8.3], [1.96, 4.35, 9.62], [-2.05, 7.08, 9.78], [0.02, 2.79, 11.13], [-1.93, 5.54, 11.09], [-0.09, 5.61, 11.09], [-2.06, 7.03, 12.51], [1.97, 4.22, 12.51], [-4.03, 5.62, 13.92], [-1.95, 8.43, 13.92], [-0.08, 8.43, 13.92], [1.97, 4.22, 15.33], [-2.06, 7.03, 15.33], [0.01, 2.81, 16.73], [-1.95, 5.62, 16.73], [-0.08, 5.62, 16.73], [-2.06, 7.03, 18.14], [1.97, 4.22, 18.14], [-4.03, 5.62, 19.54], [-1.95, 8.43, 19.54], [-0.08, 8.43, 19.54], [1.98, 4.23, 20.93], [-2.07, 7.05, 20.96], [0.02, 2.81, 22.36], [-1.93, 5.68, 22.4], [-0.09, 5.65, 22.35], [-2.06, 7.03, 23.78], [1.92, 4.27, 23.68], [-3.98, 5.66, 25.16], [-1.83, 8.48, 25.3], [-0.05, 8.59, 24.94], [-1.81, 7.26, 26.68], [1.97, 7.02, 7.11], [-0.0, 5.62, 8.13], [2.06, 8.22, 8.38], [-0.07, 2.93, 8.3], [-2.08, 4.35, 9.62], [1.98, 7.08, 9.78], [0.02, 8.41, 11.13], [2.1, 5.54, 11.09], [3.95, 5.61, 11.09], [1.97, 7.03, 12.51], [-2.06, 4.22, 12.51], [0.01, 5.62, 13.92], [-1.95, 2.81, 13.92], [-0.08, 2.81, 13.92], [-2.06, 4.22, 15.33], [1.97, 7.03, 15.33], [0.01, 8.43, 16.73], [2.09, 5.62, 16.73], [3.95, 5.62, 16.73], [1.97, 7.03, 18.14], [-2.06, 4.22, 18.14], [0.01, 5.62, 19.54], [-1.95, 2.81, 19.54], [-0.08, 2.81, 19.54], [-2.06, 4.22, 20.98], [1.97, 7.05, 20.94], [0.01, 8.44, 22.3], [2.08, 5.53, 22.34], [3.94, 5.63, 22.4], [1.96, 6.97, 23.82], [-2.05, 4.31, 23.89], [0.03, 5.59, 25.29], [2.0, 8.34, 25.0], [-0.16, 2.83, 25.2], [1.59, 7.69, 26.68], [-2.08, 7.62, 48.89], [0.0, 2.63, 47.19], [-2.09, 5.53, 47.19], [-1.86, 3.51, 46.31], [0.08, 0.64, 46.24], [0.06, 9.66, 45.56], [2.06, 6.91, 45.54], [1.39, 4.11, 45.22], [-0.62, 6.91, 45.16], [-1.3, 3.92, 44.23], [0.7, 1.08, 44.21], [0.66, 10.16, 43.4], [2.68, 7.37, 43.4], [2.68, 5.2, 42.6], [0.66, 8.02, 42.59], [-0.03, 5.13, 41.94], [-2.05, 7.94, 41.94], [-2.72, 5.05, 41.27], [-0.7, 2.24, 41.27], [3.32, 5.69, 40.45], [1.3, 8.5, 40.45], [1.29, 6.33, 39.64], [-0.73, 9.14, 39.64], [-1.4, 6.24, 38.97], [0.62, 3.43, 38.97], [-0.05, 0.54, 38.29], [-2.06, 3.35, 38.29], [1.96, 6.8, 37.48], [-0.06, 9.61, 37.48], [-0.08, 7.44, 36.66], [1.94, 4.62, 36.66], [-2.76, 7.35, 35.99], [-0.74, 4.54, 35.99], [2.63, 7.27, 35.32], [0.61, 10.08, 35.32], [0.6, 7.91, 34.5], [2.62, 5.1, 34.5], [-1.44, 8.55, 33.69], [0.58, 5.74, 33.69], [-0.08, 2.84, 33.02], [-2.1, 5.65, 33.02], [1.25, 8.41, 32.35], [3.27, 5.58, 32.34], [-0.8, 9.02, 31.49], [1.21, 6.26, 31.54], [1.22, 4.06, 30.66], [-0.77, 6.92, 30.67], [-1.54, 4.09, 29.98], [0.62, 1.01, 30.21], [-0.19, 9.5, 29.31], [2.0, 6.81, 29.46], [1.94, 4.82, 28.6], [0.02, 7.42, 28.36], [-0.09, 5.29, 28.03], [2.16, 4.35, 26.43], [-0.14, 2.54, 27.71]], "relaxed_positions_A": [[-2.06, 7.02, 7.11], [-0.0, 11.24, 8.13], [-1.98, 8.22, 8.38], [-0.07, 8.55, 8.3], [1.96, 4.35, 9.62], [-2.05, 7.08, 9.78], [0.02, 2.79, 11.13], [-1.93, 5.54, 11.09], [-0.09, 5.61, 11.09], [-2.06, 7.03, 12.51], [1.97, 4.22, 12.51], [-4.03, 5.62, 13.92], [-1.95, 8.43, 13.92], [-0.08, 8.43, 13.92], [1.97, 4.22, 15.33], [-2.06, 7.03, 15.33], [0.01, 2.81, 16.73], [-1.95, 5.62, 16.73], [-0.08, 5.62, 16.73], [-2.06, 7.03, 18.14], [1.97, 4.22, 18.14], [-4.03, 5.62, 19.54], [-1.95, 8.43, 19.54], [-0.08, 8.43, 19.54], [1.98, 4.23, 20.93], [-2.07, 7.05, 20.96], [0.02, 2.82, 22.36], [-1.93, 5.68, 22.39], [-0.09, 5.65, 22.35], [-2.06, 7.02, 23.77], [1.92, 4.27, 23.68], [-3.99, 5.66, 25.14], [-1.83, 8.49, 25.31], [-0.05, 8.58, 24.94], [-1.78, 7.27, 26.7], [1.97, 7.02, 7.11], [-0.0, 5.62, 8.13], [2.06, 8.22, 8.38], [-0.07, 2.93, 8.3], [-2.08, 4.35, 9.62], [1.98, 7.08, 9.78], [0.02, 8.41, 11.13], [2.1, 5.54, 11.09], [3.95, 5.61, 11.09], [1.97, 7.03, 12.51], [-2.06, 4.22, 12.51], [0.01, 5.62, 13.92], [-1.95, 2.81, 13.92], [-0.08, 2.81, 13.92], [-2.06, 4.22, 15.33], [1.97, 7.03, 15.33], [0.01, 8.43, 16.73], [2.09, 5.62, 16.73], [3.95, 5.62, 16.73], [1.97, 7.03, 18.14], [-2.06, 4.22, 18.14], [0.01, 5.62, 19.54], [-1.95, 2.81, 19.54], [-0.08, 2.81, 19.54], [-2.06, 4.22, 20.98], [1.97, 7.05, 20.94], [0.01, 8.44, 22.31], [2.08, 5.54, 22.34], [3.95, 5.63, 22.39], [1.97, 6.98, 23.82], [-2.05, 4.3, 23.89], [0.03, 5.59, 25.29], [2.0, 8.34, 25.01], [-0.16, 2.82, 25.2], [1.59, 7.65, 26.68], [-2.1, 7.61, 48.86], [-0.02, 2.61, 47.16], [-2.11, 5.52, 47.16], [-1.87, 3.5, 46.28], [0.06, 0.62, 46.21], [0.04, 9.65, 45.53], [2.04, 6.9, 45.51], [1.37, 4.1, 45.19], [-0.64, 6.9, 45.13], [-1.31, 3.91, 44.2], [0.69, 1.07, 44.18], [0.64, 10.14, 43.37], [2.66, 7.35, 43.37], [2.66, 5.19, 42.57], [0.64, 8.0, 42.56], [-0.05, 5.12, 41.91], [-2.07, 7.93, 41.91], [-2.74, 5.03, 41.23], [-0.72, 2.22, 41.23], [3.3, 5.67, 40.42], [1.29, 8.49, 40.42], [1.27, 6.31, 39.61], [-0.75, 9.12, 39.61], [-1.41, 6.23, 38.93], [0.61, 3.41, 38.93], [-0.06, 0.52, 38.26], [-2.08, 3.33, 38.26], [1.94, 6.78, 37.45], [-0.08, 9.6, 37.45], [-0.09, 7.42, 36.63], [1.93, 4.61, 36.63], [-2.78, 7.34, 35.96], [-0.76, 4.53, 35.96], [2.61, 7.26, 35.29], [0.59, 10.07, 35.29], [0.58, 7.9, 34.47], [2.6, 5.08, 34.47], [-1.46, 8.53, 33.66], [0.56, 5.72, 33.66], [-0.1, 2.82, 32.99], [-2.12, 5.64, 32.99], [1.24, 8.4, 32.34], [3.26, 5.58, 32.32], [-0.8, 9.01, 31.47], [1.2, 6.25, 31.52], [1.22, 4.06, 30.63], [-0.77, 6.92, 30.64], [-1.53, 4.1, 29.98], [0.61, 1.0, 30.19], [-0.19, 9.5, 29.32], [1.99, 6.81, 29.45], [1.94, 4.83, 28.6], [0.01, 7.42, 28.35], [-0.09, 5.27, 28.03], [2.16, 4.36, 26.43], [-0.13, 2.55, 27.72]], "largest_force_eV_per_A": 0.027}, "notes_on_the_results": {"warnings": ["BaTiO₃'s bare levels, and so the dipole, are those of its partly filled plane, and may be far from a real surface's. So may the line-up, where the crystals hardly bond.", "Alone, the slab of RbDyO₂ has states deep in its gap, as a face that isn't fully reconstructed does. Its bare levels, the dipole and the work may therefore be far from a real surface's, and so may the line-up where the crystals hardly bond.", "The joined cell has rearranged, moving an atom of O in RbDyO₂ by 2.4 Å, and another search could end elsewhere.", "The crystals have begun to react or mix, and the values include that. These atoms have lost at least half of their shortest bonds to their own crystal, and are bonded to the other: 1 O of RbDyO₂ (from Dy to Ti)."]}, "run_times": ["structure search with the learned potential PET-MAD and D3 (126 atoms): 485 s on 16 vCPUs (AMD EPYC).", "r²SCAN+rVV10 potentials and edges of a bulk crystal in our DFT code, 2 runs (4 to 5 atoms): 6 to 7 s each on 16 vCPUs (AMD EPYC, Intel Xeon).", "HSE06 band edges of a bulk crystal in our DFT code (5 atoms): 14 s on 16 vCPUs (Intel Xeon).", "HSE06 band edges of a bulk crystal in our DFT code (4 atoms): 16 s on 16 vCPUs (AMD EPYC).", "r²SCAN+rVV10 relaxation of a slab in our DFT code, 3 runs (56 to 126 atoms): 78 to 296 s each on 16 vCPUs (AMD EPYC).", "r²SCAN+rVV10 single point of a slab in our DFT code, 3 runs (56 to 126 atoms): 33 to 187 s each on 16 vCPUs (AMD EPYC)."]}